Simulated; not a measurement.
{"series": "Single impacts of Ar on a rearranged form of amorphous Si₃N₄ with NH₂ and NH, along the normal, aimed at a point 0.1 Å from the middle of the widest gap between the top atoms", "what_changes": "the impact's energy", "about": "These values are gathered from the members' own records, and the series may have further members that aren't given here. A pair of members is compared in the methods that have both. The methods disagree on it if two put it in opposite orders, each by more than any stated margin, and it's otherwise too close to tell if one is within that margin. Signs are counted likewise. A percentage is null where the mean size is within the margin. Agreement between methods doesn't show that they're right.", "quantities": [{"quantity": "the share of its energy that the projectile takes away, in %", "methods_and_checks": ["Each value is from one trajectory of a neutral atom into a slab at rest, by Born–Oppenheimer dynamics in VASP in the functional that is named. It hasn't been checked against measurements. The periodic cells are small, which can change what leaves and the damage. Such cells were tested against much larger ones with Ar, on a learned potential. Where either cell lost an atom off its top, both lost as many in about 70%. The counts of broken bonds differed by 28% of their mean. Bonds are judged by distance."], "members": [{"member": "15 eV", "note": "In r²SCAN: The Ar is reflected, and keeps 2.92 eV (19.5% of its energy). Nothing else leaves within 406 fs. No bond is left broken or new. Its own record lists a doubt.", "r²SCAN": 19.5, "PBEsol": 14.7, "RPBE": 16.7}, {"member": "25 eV", "note": "In r²SCAN: The Ar is reflected, and keeps 3.64 eV (14.6% of its energy). Nothing else leaves within 379 fs. No bond is left broken or new. Its own record lists a doubt.", "r²SCAN": 14.6}, {"member": "35 eV", "note": "In r²SCAN: The Ar is reflected, and keeps 2.29 eV (6.5% of its energy). Nothing else leaves within 354 fs. The impact reaches the slab's back, so the slab wasn't relaxed. Its own record lists a doubt.", "r²SCAN": 6.5}, {"member": "50 eV", "note": "In r²SCAN: The Ar is reflected, and keeps 2.42 eV (4.8% of its energy). Knocked out through the back: N. The impact reaches the slab's back, so the slab wasn't relaxed. Its own record lists a doubt.", "r²SCAN": 4.8}, {"member": "75 eV", "note": "In r²SCAN: The Ar is reflected, and keeps 2.61 eV (3.5% of its energy). Knocked off the top: H. Knocked out through the back: N. The impact reaches the slab's back, so the slab wasn't relaxed. Its own record lists a doubt.", "r²SCAN": 3.5}]}, {"quantity": "the projectile's greatest depth beneath the host's highest atom, in Å", "methods_and_checks": ["Each value is from one trajectory of a neutral atom into a slab at rest, by Born–Oppenheimer dynamics in VASP in the functional that is named. It hasn't been checked against measurements."], "members": [{"member": "15 eV", "note": "Its own record lists a doubt.", "r²SCAN": 2.7, "PBEsol": 2.84, "RPBE": 2.68}, {"member": "25 eV", "note": "Its own record lists a doubt.", "r²SCAN": 3.58}, {"member": "35 eV", "note": "Its own record lists a doubt.", "r²SCAN": 4.2}, {"member": "50 eV", "note": "Its own record lists a doubt.", "r²SCAN": 5.45}, {"member": "75 eV", "note": "Its own record lists a doubt.", "r²SCAN": 6.33}]}, {"quantity": "the greatest kinetic energy of any of the slab's atoms, in eV", "methods_and_checks": ["Each value is from one trajectory of a neutral atom into a slab at rest, by Born–Oppenheimer dynamics in VASP in the functional that is named. It hasn't been checked against measurements."], "members": [{"member": "15 eV", "note": "Its own record lists a doubt.", "r²SCAN": 4.6, "PBEsol": 4.87, "RPBE": 4.62}, {"member": "25 eV", "note": "Its own record lists a doubt.", "r²SCAN": 8.56}, {"member": "35 eV", "note": "Its own record lists a doubt.", "r²SCAN": 12.34}, {"member": "50 eV", "note": "Its own record lists a doubt.", "r²SCAN": 17.2}, {"member": "75 eV", "note": "Its own record lists a doubt.", "r²SCAN": 24.54}]}, {"quantity": "the potential energy at the step with the greatest force on the projectile, in eV", "methods_and_checks": ["Single points in VASP on structures from one r²SCAN trajectory for each member, counted from the slab at rest and the projectile far away. All the methods share those structures, and what an impact leaves is partly chance, so their agreement doesn't make a jump between members a trend. No such energy has been checked against a measurement."], "members": [{"member": "15 eV", "note": "Its own record lists a doubt.", "r²SCAN": 6.13, "r²SCAN+rVV10": 5.94, "PBEsol": 5.7, "RPBE": 6.66}, {"member": "25 eV", "note": "Its own record lists a doubt.", "r²SCAN": 9.3, "r²SCAN+rVV10": 9.12, "PBEsol": 8.7, "RPBE": 9.81, "HSE06": 9.32}, {"member": "35 eV", "note": "Its own record lists a doubt.", "r²SCAN": 12.24, "r²SCAN+rVV10": 12.05, "PBEsol": 11.48, "RPBE": 12.71, "HSE06": 12.28}, {"member": "50 eV", "note": "Its own record lists a doubt.", "r²SCAN": 16.49, "r²SCAN+rVV10": 16.28, "PBEsol": 15.5, "RPBE": 16.91}, {"member": "75 eV", "note": "Its own record lists a doubt.", "r²SCAN": 22.13, "r²SCAN+rVV10": 21.89, "PBEsol": 20.79, "RPBE": 22.47}], "agreement": {"margin": 0.2, "all methods": {"on_each_member's_sign": {"agree": 5, "disagree": 0}, "on_each_pair's_order": {"agree": 10, "disagree": 0}}, "r²SCAN+rVV10 against r²SCAN": {"on_each_member's_sign": {"agree": 5, "disagree": 0}, "on_each_pair's_order": {"agree": 10, "disagree": 0}, "mean_difference": -0.202, "mean_absolute_difference_as_percent_of_the_mean_size": 1.5, "mean_absolute_difference_in_changes_between_members_as_percent_of_their_mean_size": 0.4}, "PBEsol against r²SCAN": {"on_each_member's_sign": {"agree": 5, "disagree": 0}, "on_each_pair's_order": {"agree": 10, "disagree": 0}, "mean_difference": -0.824, "mean_absolute_difference_as_percent_of_the_mean_size": 6.2, "mean_absolute_difference_in_changes_between_members_as_percent_of_their_mean_size": 5.6}, "RPBE against r²SCAN": {"on_each_member's_sign": {"agree": 5, "disagree": 0}, "on_each_pair's_order": {"agree": 10, "disagree": 0}, "mean_difference": 0.454, "mean_absolute_difference_as_percent_of_the_mean_size": 3.4, "mean_absolute_difference_in_changes_between_members_as_percent_of_their_mean_size": 1.2}, "HSE06 against r²SCAN": {"on_each_member's_sign": {"agree": 2, "disagree": 0}, "on_each_pair's_order": {"agree": 1, "disagree": 0}, "mean_difference": 0.03, "mean_absolute_difference_as_percent_of_the_mean_size": 0.3, "mean_absolute_difference_in_changes_between_members_as_percent_of_their_mean_size": 0.7}}}]}